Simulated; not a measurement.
{"material": "I4/mcm Fe₂B(101) on P2₁/c Ba₃P₁₄(010)", "family": "metals on semiconductors and insulators", "design": {"substrate": "Ba3P14", "film": "Fe2B", "fit": 1}, "method": "One abrupt interface between two stoichiometric slabs in vacuum, at 0 K, with the film strained to the substrate. Indices are on the axes of each space group's standard setting. Each crystal was relaxed beforehand in r²SCAN+rVV10 in VASP. The learned potential PET-MAD ranked its faces and endings, and with D3 chose the arrangement, and but for magnetic metals and some other magnets set the film's thinning and inner displacements and each slab's far face, which DFT holds as they are. r²SCAN+rVV10 in our DFT code (PAW, 480 eV, dipole correction) relaxed up to 6 Å on each side of the interface, and the same atoms of each slab alone, for up to three pairs of endings. The values are those of the pair with the highest work of separation less the cost of its two cuts, which is the potential's less what the bare slabs gain in DFT. Band edges are those of the unstrained bulk crystals in HSE06, plus any spin–orbit shift from r²SCAN in VASP, lined up by the atoms' potentials in each slab's middle, and followed to the interface along any field there.", "check_against_measurements": {"summary": "The barriers were compared with published measurements on 249 pairs, whatever face was measured and with a pair's two barriers related by its measured gap, and were 0.45 eV off for electrons and 0.53 for holes (root mean square), with the largest misses on wide gaps. Their differences between two substrates under one metal beat predicting none, though for electrons only narrowly without the gaps of over 5 eV, but those between two metals on one substrate didn't: they were 0.44 eV off against 0.38, though 70% of those measured at 0.2 eV or more had the right sign. The works were compared with those of 62 pairs, mostly from liquid drops on ceramics or glass and then raised by 28% (the median by which the solid metals' calculated surface energies exceed their liquids' measured surface tensions), and were 0.76 J/m² too high on average, most of all on nitrides, SiC and diamond, and their differences were worse than predicting none (1.04 against 0.54 J/m²). The dipole is unchecked. Where two metals' barriers were calculated to differ by 0.65 eV or more, the measured difference was typically a third of that, so a ranking of metals is the calculation's, and may not hold in real contacts. The 25 electron barriers that were calculated at 0.6 eV or less, with 1.5 eV or more for holes, were 0.5 eV too low on average. About a fifth of the library was added after this comparison: most of its magnets, ordered alloys and semimetals, every crystal of over 24 atoms, and those with Pr, Nd or a noble gas. Eleven electron barriers with those metals, seven of them Cr's, were then 0.77 eV off, or 0.43 without Cr on BN, which was 2.2 eV too low. Three more were stopped unfinished.", "properties": {"electron barrier": {"bar": "missed, with an error in a change of substrate of 0.63 eV, against a bar of 0.40 and 1.31 for predicting no change", "least_change_taken_as_resolved": "0.65 eV"}, "hole barrier": {"bar": "missed, with an error in a change of substrate of 0.80 eV, against a bar of 0.40 and 1.71 for predicting no change", "least_change_taken_as_resolved": "0.8 eV"}}, "failed": {"a barrier's change between two metals on one substrate": "an error of 0.44 eV, against a bar of 0.40 and 0.38 for predicting no change", "work of separation": "an error in a change of 1.04 J/m², against a bar of 0.45 and 0.54 for predicting no change"}}, "known_limit": "Against measurements of liquid metals on crystals with a gap, this method's works of separation did worse than predicting no change. They are those of ideal, clean faces, and can be many times the measured ones, above all on diamond, SiC and nitrides.", "warnings": ["Only those faces of Ba₃P₁₄ that have small cells were tried, so it may have one of lower energy.", "Nothing tests how far the two crystals would react in time, or whether this interface could be grown. Other faces, endings or oxygen contents can give very different values."], "caution": "Some of these results are doubtful; see the notes after them.", "substrate": {"formula": "Ba3P14", "space_group": "P2_1/c", "lattice_lengths_A": [6.536, 12.994, 11.892], "face": "(010)", "cells_in_the_ending": 1, "outer_planes_before_relaxing": "P, P at 0.8 Å, P at 1.2 Å, BaP at 1.6 Å (the cut goes through a plane of P₂, and leaves it partly filled, with P)", "on_the_relaxed_bare_face": "each element's outermost atom lies at a depth of 0.0 Å for P and 2.0 Å for Ba", "hse06_gap_eV": 2.43, "r2scan_rvv10_gap_without_spin_orbit_coupling_eV": 1.98, "spin_orbit_coupling_included": true, "bare_ionisation_energy_eV": 5.96, "bare_electron_affinity_eV": 3.53}, "film": {"formula": "Fe2B", "space_group": "I4/mcm", "lattice_lengths_A": [5.081, 5.081, 4.226], "face": "(101)", "cells_in_the_ending": 1, "outer_planes_before_relaxing": "FeB, Fe at 0.5 Å, FeB at 1.8 Å, Fe at 2.2 Å", "on_the_relaxed_bare_face": "each element's outermost atom lies at a depth of 0.0 Å for Fe and 0.4 Å for B", "note": "The lattice lengths are the unstrained crystal's, and the bare levels the strained film's.", "bare_work_function_eV": 4.22}, "fit": "4 cells of Fe₂B(101) on 1 of Ba₃P₁₄(010), with [10-1] along [100], in 65.3 Å² and 135 atoms; the film is strained by −0.9% and −1.9% in the plane and +1.6% along its normal", "values": {"electron_barrier_eV": 0.72, "hole_barrier_eV": 1.71, "work_of_separation_J_per_m2": 2.06, "shortest_distance_across_A": 1.98, "interface_dipole_eV": -0.03}, "standard_errors": {}, "definitions": {"electron_barrier_eV": "The substrate's conduction edge less the Fermi level.", "hole_barrier_eV": "The Fermi level less the substrate's valence edge.", "work_of_separation_J_per_m2": "The energy to part the interface into two relaxed slabs, with the film still strained.", "shortest_distance_across_A": "The shortest distance between an atom of the substrate and one of the film.", "interface_dipole_eV": "How far joining raises the film's levels against the substrate's, from where a common vacuum level puts them."}, "search": ["the learned potential PET-MAD, with D3's dispersion, relaxed 32 placings, and has a work of separation of 3.14 J/m² for this one", "Ba₃P₁₄ ends, before relaxing and in one cell of its face, in P, P at 0.8 Å, P at 1.2 Å, BaP at 1.6 Å (the cut goes through a plane of P₂, and leaves it partly filled, with P)", "Fe₂B ends, before relaxing and in one cell of its face, in FeB, Fe at 0.5 Å, FeB at 1.8 Å, Fe at 2.2 Å", "the potential has no spin, and was given Cr in place of Fe", "in the search, ferromagnetic Fe₂B kept its bulk's structure throughout"], "other_endings": [], "bonding": "shortest distance across 1.98 Å (B–P, the film's atom first); contacts within 1.17 times their covalent radii and 0.7 Å of both atoms' shortest: B–P 4.6 per nm² at 1.98–2.11 Å, Fe–P 29.1 per nm² at 2.22–2.69 Å", "structure": {"cell_A": [[6.536, 0.0, 0.0], [-0.079, 9.985, 0.0], [0.0, 0.0, 44.8]], "symbols": "P P P Ba P P P P Ba P P P P Ba P P P P P P Ba P P P P Ba P P P P Ba P P P P P P Ba P P P P Ba P P P P Ba P P P Fe B Fe Fe B Fe Fe B Fe Fe B Fe Fe B Fe Fe B Fe Fe B Fe Fe B Fe Fe B Fe Fe B Fe Fe B Fe Fe B Fe Fe B Fe Fe B Fe Fe B Fe Fe B Fe Fe B Fe Fe B Fe Fe B Fe Fe B Fe Fe B Fe Fe B Fe Fe B Fe Fe B Fe Fe B Fe Fe B Fe Fe B Fe Fe B Fe", "substrate_atoms": 51, "positions_from_the_learned_potential_A": [[4.26, 3.5, 6.87], [5.75, 2.15, 7.75], [4.53, 0.36, 8.1], [4.97, 5.82, 8.88], [2.75, 3.34, 8.36], [2.94, 1.27, 9.2], [5.94, 3.01, 9.79], [3.86, 2.96, 10.37], [6.53, 0.03, 10.6], [2.52, 6.88, 10.65], [0.5, 6.82, 11.36], [3.57, 8.58, 11.65], [3.82, 6.45, 12.45], [1.34, 3.73, 12.53], [2.1, 9.51, 12.93], [0.88, 7.73, 13.33], [5.73, 1.39, 13.47], [2.42, 6.39, 14.1], [4.19, 2.74, 14.24], [5.41, 4.51, 14.64], [4.56, 8.75, 15.07], [0.59, 1.47, 15.11], [0.32, 3.59, 15.93], [3.83, 1.83, 16.21], [5.85, 1.87, 16.93], [3.23, 4.99, 17.03], [0.61, 8.12, 17.14], [2.63, 8.15, 17.86], [6.14, 6.4, 18.14], [5.87, 8.51, 18.96], [1.9, 1.24, 18.99], [1.05, 5.47, 19.43], [2.27, 7.25, 19.83], [4.04, 3.6, 19.96], [0.73, 8.59, 20.6], [5.58, 2.25, 20.73], [4.42, 0.48, 21.29], [5.05, 6.32, 21.51], [2.65, 3.58, 21.62], [2.97, 1.52, 22.49], [5.95, 3.17, 22.63], [3.97, 3.24, 23.47], [0.42, 9.97, 23.77], [3.78, 7.72, 24.37], [1.75, 7.33, 24.93], [4.24, 9.76, 25.11], [5.13, 6.4, 25.71], [1.15, 4.33, 24.74], [3.03, 0.49, 26.69], [6.34, 8.01, 26.73], [3.03, 5.46, 26.81], [2.59, 4.61, 37.93], [1.26, 6.27, 37.66], [3.21, 7.1, 37.38], [4.51, 5.44, 36.28], [6.46, 6.27, 36.01], [1.88, 5.44, 35.73], [3.16, 7.1, 34.63], [5.12, 6.27, 34.36], [0.53, 7.1, 34.08], [1.84, 5.44, 32.98], [3.79, 6.27, 32.71], [2.46, 7.93, 32.44], [0.49, 7.1, 31.33], [2.45, 6.27, 31.06], [4.4, 7.1, 30.79], [2.41, 7.93, 29.68], [1.11, 6.27, 29.41], [3.07, 5.44, 29.14], [4.35, 7.1, 28.03], [6.31, 6.27, 27.76], [1.73, 7.1, 27.49], [2.55, 9.6, 37.93], [1.3, 1.28, 37.66], [3.25, 2.11, 37.38], [4.55, 0.44, 36.28], [6.5, 1.28, 36.01], [1.92, 0.44, 35.73], [3.2, 2.11, 34.63], [5.16, 1.28, 34.36], [0.57, 2.11, 34.08], [1.88, 0.44, 32.98], [3.83, 1.28, 32.71], [2.5, 2.94, 32.44], [0.53, 2.11, 31.33], [2.49, 1.28, 31.06], [4.44, 2.11, 30.79], [2.45, 2.94, 29.68], [1.15, 1.28, 29.41], [3.11, 0.44, 29.14], [4.39, 2.11, 28.03], [6.35, 1.28, 27.76], [1.76, 2.11, 27.49], [5.83, 7.1, 37.93], [4.51, 8.77, 37.66], [6.46, 9.6, 37.38], [1.22, 7.93, 36.28], [3.17, 8.77, 36.01], [5.13, 7.93, 35.73], [6.41, 9.6, 34.63], [1.83, 8.77, 34.36], [3.78, 9.6, 34.08], [5.09, 7.93, 32.98], [0.5, 8.77, 32.71], [5.79, 0.44, 32.44], [3.74, 9.6, 31.33], [5.7, 8.77, 31.06], [1.11, 9.6, 30.79], [5.74, 0.44, 29.68], [4.36, 8.77, 29.41], [6.32, 7.93, 29.14], [1.06, 9.6, 28.03], [3.03, 8.77, 27.76], [4.97, 9.6, 27.49], [5.87, 2.11, 37.93], [4.55, 3.77, 37.66], [6.49, 4.61, 37.38], [1.26, 2.94, 36.28], [3.21, 3.77, 36.01], [5.17, 2.94, 35.73], [6.45, 4.61, 34.63], [1.87, 3.77, 34.36], [3.82, 4.61, 34.08], [5.13, 2.94, 32.98], [0.54, 3.77, 32.71], [5.75, 5.44, 32.44], [3.78, 4.61, 31.33], [5.74, 3.77, 31.06], [1.15, 4.61, 30.79], [5.7, 5.44, 29.68], [4.4, 3.77, 29.41], [6.36, 2.94, 29.14], [1.1, 4.61, 28.03], [3.06, 3.77, 27.76], [5.01, 4.61, 27.49]], "relaxed_positions_A": [[4.26, 3.5, 6.87], [5.75, 2.15, 7.75], [4.53, 0.36, 8.1], [4.97, 5.82, 8.88], [2.75, 3.34, 8.36], [2.94, 1.27, 9.2], [5.94, 3.01, 9.79], [3.86, 2.96, 10.37], [6.53, 0.03, 10.6], [2.52, 6.88, 10.65], [0.5, 6.82, 11.36], [3.57, 8.58, 11.65], [3.82, 6.45, 12.45], [1.34, 3.73, 12.53], [2.1, 9.51, 12.93], [0.88, 7.73, 13.33], [5.73, 1.39, 13.47], [2.42, 6.39, 14.1], [4.19, 2.74, 14.24], [5.41, 4.51, 14.64], [4.56, 8.75, 15.07], [0.59, 1.47, 15.11], [0.32, 3.59, 15.93], [3.83, 1.83, 16.21], [5.85, 1.87, 16.93], [3.23, 4.99, 17.03], [0.61, 8.12, 17.14], [2.63, 8.15, 17.86], [6.14, 6.4, 18.14], [5.87, 8.51, 18.96], [1.9, 1.24, 18.99], [1.05, 5.47, 19.43], [2.27, 7.25, 19.83], [4.04, 3.6, 19.96], [0.73, 8.59, 20.6], [5.58, 2.25, 20.73], [4.42, 0.48, 21.27], [5.06, 6.29, 21.57], [2.66, 3.56, 21.61], [2.99, 1.49, 22.51], [5.96, 3.17, 22.65], [3.97, 3.22, 23.46], [0.34, 9.98, 23.75], [3.81, 7.79, 24.34], [1.76, 7.42, 24.93], [4.18, 9.84, 25.16], [5.12, 6.44, 25.58], [1.18, 4.38, 24.82], [2.96, 0.51, 26.76], [6.29, 7.95, 26.73], [3.12, 5.42, 26.83], [2.57, 4.59, 37.91], [1.24, 6.26, 37.64], [3.19, 7.09, 37.37], [4.5, 5.42, 36.26], [6.44, 6.26, 35.99], [1.87, 5.42, 35.72], [3.15, 7.09, 34.62], [5.11, 6.26, 34.34], [0.52, 7.09, 34.07], [1.82, 5.42, 32.97], [3.77, 6.26, 32.69], [2.45, 7.94, 32.44], [0.5, 7.08, 31.32], [2.49, 6.27, 31.12], [4.4, 7.13, 30.76], [2.37, 7.9, 29.67], [1.07, 6.27, 29.37], [3.09, 5.49, 29.2], [4.41, 7.08, 27.86], [6.42, 6.22, 27.95], [1.72, 7.12, 27.35], [2.53, 9.59, 37.91], [1.28, 1.26, 37.64], [3.23, 2.1, 37.37], [4.54, 0.43, 36.26], [6.48, 1.26, 35.99], [1.91, 0.43, 35.72], [3.19, 2.1, 34.62], [5.15, 1.26, 34.34], [0.56, 2.1, 34.07], [1.86, 0.43, 32.97], [3.81, 1.26, 32.69], [2.49, 2.94, 32.44], [0.52, 2.09, 31.31], [2.53, 1.27, 31.14], [4.45, 2.11, 30.77], [2.42, 2.9, 29.72], [1.06, 1.26, 29.39], [3.09, 0.47, 29.2], [4.38, 2.08, 27.93], [6.36, 1.27, 27.92], [1.69, 2.18, 27.53], [5.82, 7.09, 37.91], [4.49, 8.75, 37.64], [6.44, 9.59, 37.37], [1.21, 7.92, 36.26], [3.16, 8.75, 35.99], [5.12, 7.92, 35.72], [6.4, 9.59, 34.62], [1.82, 8.75, 34.34], [3.77, 9.59, 34.07], [5.07, 7.92, 32.97], [0.48, 8.75, 32.69], [5.78, 0.45, 32.44], [3.75, 9.56, 31.3], [5.76, 8.76, 31.15], [1.12, 9.61, 30.76], [5.69, 0.38, 29.7], [4.28, 8.73, 29.28], [6.3, 7.98, 29.18], [1.05, 9.63, 27.94], [3.06, 8.72, 27.85], [5.0, 9.64, 27.37], [5.86, 2.1, 37.91], [4.53, 3.76, 37.64], [6.48, 4.59, 37.37], [1.25, 2.93, 36.26], [3.2, 3.76, 35.99], [5.16, 2.93, 35.72], [6.43, 4.59, 34.62], [1.86, 3.76, 34.34], [3.81, 4.59, 34.07], [5.11, 2.93, 32.97], [0.52, 3.76, 32.69], [5.74, 5.44, 32.44], [3.78, 4.58, 31.32], [5.77, 3.77, 31.1], [1.15, 4.61, 30.77], [5.66, 5.41, 29.71], [4.34, 3.73, 29.36], [6.32, 2.96, 29.12], [1.15, 4.59, 28.05], [3.13, 3.73, 27.87], [5.15, 4.56, 27.51]], "largest_force_eV_per_A": 0.056}, "notes_on_the_results": {"warnings": ["Ba₃P₁₄'s bare levels, and so the dipole, are those of its partly filled plane, and may be far from a real surface's. So may the line-up, where the crystals hardly bond.", "The joined cell has rearranged, moving an atom of P in Ba₃P₁₄ by 1.7 Å, and another search could end elsewhere.", "The crystals have begun to react or mix, and the values include that. These atoms have lost at least half of their shortest bonds to their own crystal, and are bonded to the other: 2 P of Ba₃P₁₄ (from P to B)."]}, "run_times": ["structure search with the learned potential PET-MAD and D3 (135 atoms): 359 s on 16 vCPUs (AMD EPYC).", "r²SCAN+rVV10 potentials and edges of a bulk crystal in our DFT code (34 atoms): 13 s on 16 vCPUs (AMD EPYC).", "HSE06 band edges of a bulk crystal in our DFT code (34 atoms): 10 s on 60 vCPUs (AMD EPYC).", "r²SCAN+rVV10 relaxation of a slab in our DFT code, 3 runs (51 to 135 atoms): 47 to 1,810 s each on 16 vCPUs (AMD EPYC).", "r²SCAN+rVV10 single point of a slab in our DFT code (135 atoms): 481 s on 60 vCPUs (Intel Xeon).", "r²SCAN+rVV10 single point of a slab in our DFT code, 2 runs (51 to 84 atoms): 38 to 231 s each on 16 vCPUs (AMD EPYC, Intel Xeon)."]}